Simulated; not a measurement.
{"series": "Substitutes for Mo, and its vacancy, at the 1/2⟨111⟩ screw dislocation in Mo", "what_changes": "the defect", "about": "These values are gathered from the members' own records, and the series may have further members that aren't given here. A pair of members is compared in the methods that have both. The methods disagree on it if two put it in opposite orders, each by more than any stated margin, and it's otherwise too close to tell if one is within that margin. Signs are counted likewise. A percentage is null where the mean size is within the margin. Agreement between methods doesn't show that they're right.", "quantities": [{"quantity": "the binding energy at the best place found, in eV (positive for attraction)", "methods_and_checks": ["Plane-wave PAW DFT, on periodic arrays of dislocations 1 to 4 nm apart. PBEsol relaxed the structures, or RPBE those of Fe, Co and Ni, and the other methods are single points. This kind of calculation narrowly missed its check against measurements. r²SCAN gave 9 of 13 bindings within a factor of 1.5 (median error 18%), while H in Al, N in Fe, O in Ta and Ag in Al were 36 to 70% too weak. Differences between like cases had 13 of 16 signs right, but a median error of 53%, where 50% was allowed. That covers only the hosts Al, Fe, Ni, Cu, Ag, Ta and W."], "members": [{"member": "vacancy", "PBEsol": 0.86, "r²SCAN": 1.01, "RPBE": 0.88}, {"member": "Mg", "PBEsol": 0.36, "r²SCAN": 0.44, "RPBE": 0.39}, {"member": "Al", "PBEsol": 0.34, "r²SCAN": 0.38, "RPBE": 0.36}, {"member": "Si", "PBEsol": 0.54, "r²SCAN": 0.56, "RPBE": 0.56}, {"member": "P", "PBEsol": 0.9, "r²SCAN": 0.98, "RPBE": 0.92}, {"member": "S", "PBEsol": 1.04, "r²SCAN": 1.26, "RPBE": 1.08}, {"member": "Ar", "PBEsol": 1.23, "r²SCAN": 1.61, "RPBE": 1.37}, {"member": "Sc", "PBEsol": 0.13, "r²SCAN": 0.23, "RPBE": 0.19}, {"member": "Ti", "note": "Its record lists doubts.", "PBEsol": 0.01, "r²SCAN": 0.04, "RPBE": 0.03}, {"member": "V", "note": "Its record lists doubts.", "PBEsol": 0.02, "r²SCAN": 0.04, "RPBE": 0.03}, {"member": "Cr", "PBEsol": 0.1, "r²SCAN": 0.14, "RPBE": 0.09}, {"member": "Mn", "PBEsol": 0.4, "r²SCAN": 0.37, "RPBE": 0.37}, {"member": "Fe", "PBEsol": 0.48, "r²SCAN": 0.4, "RPBE": 0.42}, {"member": "Ni", "PBEsol": 0.9, "r²SCAN": 0.91, "RPBE": 0.85}, {"member": "Cu", "PBEsol": 0.76, "r²SCAN": 0.81, "RPBE": 0.74}, {"member": "Zn", "PBEsol": 0.57, "r²SCAN": 0.63, "RPBE": 0.58}, {"member": "Ga", "PBEsol": 0.53, "r²SCAN": 0.57, "RPBE": 0.54}, {"member": "Ge", "PBEsol": 0.63, "r²SCAN": 0.66, "RPBE": 0.64}, {"member": "Y", "PBEsol": 0.42, "r²SCAN": 0.56, "RPBE": 0.48}, {"member": "Zr", "PBEsol": 0.12, "r²SCAN": 0.18, "RPBE": 0.15}, {"member": "Nb", "note": "Its record lists doubts.", "PBEsol": 0.0, "r²SCAN": 0.03, "RPBE": 0.01}, {"member": "Ru", "PBEsol": 0.58, "r²SCAN": 0.55, "RPBE": 0.54}, {"member": "Rh", "PBEsol": 0.88, "r²SCAN": 0.86, "RPBE": 0.83}, {"member": "Pd", "PBEsol": 0.99, "r²SCAN": 1.01, "RPBE": 0.95}, {"member": "Ag", "PBEsol": 0.87, "r²SCAN": 0.93, "RPBE": 0.86}, {"member": "In", "PBEsol": 0.58, "r²SCAN": 0.62, "RPBE": 0.59}, {"member": "Sn", "PBEsol": 0.58, "r²SCAN": 0.59, "RPBE": 0.58}, {"member": "Sb", "PBEsol": 0.67, "r²SCAN": 0.68, "RPBE": 0.67}, {"member": "Hf", "PBEsol": 0.06, "r²SCAN": 0.1, "RPBE": 0.09}, {"member": "Ta", "note": "Its record lists doubts.", "PBEsol": 0.0, "r²SCAN": 0.01, "RPBE": 0.01}, {"member": "W", "note": "Its record lists doubts.", "PBEsol": 0.0, "r²SCAN": 0.0, "RPBE": 0.0}, {"member": "Re", "PBEsol": 0.13, "r²SCAN": 0.09, "RPBE": 0.11}, {"member": "Os", "PBEsol": 0.47, "r²SCAN": 0.41, "RPBE": 0.43}, {"member": "Ir", "PBEsol": 0.83, "r²SCAN": 0.78, "RPBE": 0.78}, {"member": "Pt", "PBEsol": 1.07, "r²SCAN": 1.04, "RPBE": 1.01}, {"member": "Au", "PBEsol": 1.05, "r²SCAN": 1.07, "RPBE": 1.02}, {"member": "Bi", "PBEsol": 0.85, "r²SCAN": 0.87, "RPBE": 0.84}], "agreement": {"margin": 0.03, "all methods": {"on_each_member's_sign": {"agree": 32, "disagree": 0, "too_close_to_tell": 5}, "on_each_pair's_order": {"agree": 593, "disagree": 5, "too_close_to_tell": 68}}, "r²SCAN against PBEsol": {"on_each_member's_sign": {"agree": 32, "disagree": 0, "too_close_to_tell": 5}, "on_each_pair's_order": {"agree": 596, "disagree": 5, "too_close_to_tell": 65}, "mean_difference": 0.0397, "mean_absolute_difference_as_percent_of_the_mean_size": 10.8, "mean_absolute_difference_in_changes_between_members_as_percent_of_their_mean_size": 18.8}, "RPBE against PBEsol": {"on_each_member's_sign": {"agree": 32, "disagree": 0, "too_close_to_tell": 5}, "on_each_pair's_order": {"agree": 608, "disagree": 2, "too_close_to_tell": 56}, "mean_difference": 0.00108, "mean_absolute_difference_as_percent_of_the_mean_size": 5.4, "mean_absolute_difference_in_changes_between_members_as_percent_of_their_mean_size": 10.1}}}]}